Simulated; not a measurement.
{"series": "Adsorption of trimethylsilyl compounds, Me3SiX, on bare α-Al₂O₃(0001), beyond DFT", "what_changes": "the group X", "about": "These values are gathered from the members' own records, and the series may have further members that aren't given here. A pair of members is compared in the methods that have both. The methods disagree on it if two put it in opposite orders, each by more than any stated margin, and it's otherwise too close to tell if one is within that margin. Signs are counted likewise. A percentage is null where the mean size is within the margin. Agreement between methods doesn't show that they're right.", "quantities": [{"quantity": "adsorption energy, in eV", "methods_and_checks": ["Plane-wave PAW DFT, with one adsorbate in a periodic slab's cell. A learned potential proposed the poses, r²SCAN+rVV10 relaxed the best, and the other functionals took its lowest structure, which they relaxed again on metals and left as it was elsewhere, so another form may be lower in them. Each value is for the lowest structure found in which the adsorbate stays whole, counted from the clean slab and the free adsorbate, and is negative for binding. A member that reacted in every start, or in effect in its lowest structure, is missing. Reactions weren't searched for and no barrier was calculated, so a member with no remark on a lower product may be only metastable too. Members can also differ in their cell, as each one's coverage shows, and unlike surfaces in their slab's thickness and in how fully they're ended. The methods beyond DFT are single points on r²SCAN+rVV10's structures. The RPA takes the whole slab and PBEsol's orbitals, and rSE adds renormalised single excitations. A CCSD(T)-corrected value is RPA+rSE's on the slab, or failing that r²SCAN+rVV10's, plus CCSD(T)'s difference from it on a capped cluster."], "members": [{"member": "SiMe3Cl", "note": "0.7 per nm²; Cl bonded to the surface's Al at 2.36 Å; the search also met a lower product of a reaction, at -2.12 eV in r²SCAN+rVV10; in r²SCAN+rVV10 its class is unchecked against measurements; in RPA+rSE its class is unchecked against measurements", "RPA+rSE": -1.04, "RPA": -0.88, "r²SCAN+rVV10": -1.13, "rev-vdW-DF2": -1.01, "RPBE-D3": -1.07, "HSE06-D3": -1.31, "ωB97M-V": -1.15}, {"member": "SiMe3(OMe)", "note": "0.7 per nm²; O bonded to the surface's Al at 1.88 Å; the search also met a lower product of a reaction, at -2.09 eV in r²SCAN+rVV10; in r²SCAN+rVV10 its class is unchecked against measurements; in RPA+rSE its class is unchecked against measurements", "RPA+rSE": -1.92, "RPA": -1.75, "r²SCAN+rVV10": -2.0, "rev-vdW-DF2": -1.8, "RPBE-D3": -1.84, "HSE06-D3": -2.15, "ωB97M-V": -2.05}, {"member": "SiMe3(NMe2)", "note": "0.7 per nm²; N bonded to the surface's Al at 1.99 Å; in r²SCAN+rVV10 its class is unchecked against measurements; in RPA+rSE its class is unchecked against measurements", "RPA+rSE": -2.3, "RPA": -2.08, "r²SCAN+rVV10": -2.36, "rev-vdW-DF2": -2.15, "RPBE-D3": -2.26, "HSE06-D3": -2.55, "ωB97M-V": -2.45}], "agreement": {"margin": 0.05, "all methods": {"on_each_member's_sign": {"agree": 3, "disagree": 0}, "on_each_pair's_order": {"agree": 3, "disagree": 0}}, "RPA against RPA+rSE": {"on_each_member's_sign": {"agree": 3, "disagree": 0}, "on_each_pair's_order": {"agree": 3, "disagree": 0}, "mean_difference": 0.183, "mean_absolute_difference_as_percent_of_the_mean_size": 10.5, "mean_absolute_difference_in_changes_between_members_as_percent_of_their_mean_size": 4.8}, "r²SCAN+rVV10 against RPA+rSE": {"on_each_member's_sign": {"agree": 3, "disagree": 0}, "on_each_pair's_order": {"agree": 3, "disagree": 0}, "mean_difference": -0.0767, "mean_absolute_difference_as_percent_of_the_mean_size": 4.4, "mean_absolute_difference_in_changes_between_members_as_percent_of_their_mean_size": 2.4}, "rev-vdW-DF2 against RPA+rSE": {"on_each_member's_sign": {"agree": 3, "disagree": 0}, "on_each_pair's_order": {"agree": 3, "disagree": 0}, "mean_difference": 0.1, "mean_absolute_difference_as_percent_of_the_mean_size": 5.7, "mean_absolute_difference_in_changes_between_members_as_percent_of_their_mean_size": 9.5}, "RPBE-D3 against RPA+rSE": {"on_each_member's_sign": {"agree": 3, "disagree": 0}, "on_each_pair's_order": {"agree": 3, "disagree": 0}, "mean_difference": 0.03, "mean_absolute_difference_as_percent_of_the_mean_size": 2.9, "mean_absolute_difference_in_changes_between_members_as_percent_of_their_mean_size": 8.7}, "HSE06-D3 against RPA+rSE": {"on_each_member's_sign": {"agree": 3, "disagree": 0}, "on_each_pair's_order": {"agree": 3, "disagree": 0}, "mean_difference": -0.25, "mean_absolute_difference_as_percent_of_the_mean_size": 14.3, "mean_absolute_difference_in_changes_between_members_as_percent_of_their_mean_size": 3.2}, "ωB97M-V against RPA+rSE": {"on_each_member's_sign": {"agree": 3, "disagree": 0}, "on_each_pair's_order": {"agree": 3, "disagree": 0}, "mean_difference": -0.13, "mean_absolute_difference_as_percent_of_the_mean_size": 7.4, "mean_absolute_difference_in_changes_between_members_as_percent_of_their_mean_size": 3.2}}}]}